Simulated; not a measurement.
{"material": "R3m MoS₂(0001) on P-4m2 InGaAs₂(112) [zincblende (110)]", "family": "junctions of semiconductors and insulators", "design": {"substrate": "InGaAs2", "film": "MoS2 R3m", "fit": 1}, "method": "One abrupt interface between two stoichiometric slabs in vacuum, at 0 K, with the film strained to the substrate. Indices are on the axes of each space group's standard setting. Each crystal was relaxed beforehand in r²SCAN+rVV10 in VASP. The learned potential PET-MAD ranked its faces and endings, and with D3 chose the arrangement, and but for magnetic metals and some other magnets set the film's thinning and inner displacements and each slab's far face, which DFT holds as they are. r²SCAN+rVV10 in our DFT code (PAW, 480 eV, dipole correction) relaxed up to 6 Å on each side of the interface, and the same atoms of each slab alone, for up to three pairs of endings. The values are those of the pair with the highest work of separation less the cost of its two cuts, which is the potential's less what the bare slabs gain in DFT. Band edges are those of the unstrained bulk crystals in HSE06, plus any spin–orbit shift from r²SCAN in VASP, lined up by the atoms' potentials in each slab's middle, and followed to the interface along any field there.", "check_against_measurements": {"summary": "The valence offsets were compared with published measurements on 103 pairs, whatever face was measured, and the conduction offsets on 40, many of them derived from measured gaps. They were 0.91 and 0.93 eV off (root mean square). Half of the valence offsets were within 0.38 eV, but 19 missed by over 1 eV, and the worst by 3.9 eV. Sorted afterwards, those with a face that is said to be made neutral by a partly filled plane, or with a warning of a field, did no better than predicting no change, and those with a gap of over 6 eV were about 1.2 eV off. The work and the dipole are unchecked. About a fifth of the library was added after this comparison: most of its magnets, ordered alloys and semimetals, every crystal of over 24 atoms, and those with Pr, Nd or a noble gas.", "properties": {"valence offset": {"bar": "missed, with a mean error in a change of 0.92 eV, against a bar of 0.35 and 1.76 for predicting no change", "least_change_taken_as_resolved": "0.95 eV"}, "conduction offset": {"bar": "missed, with a mean error in a change of 0.70 eV, against a bar of 0.35 and 1.42 for predicting no change", "least_change_taken_as_resolved": "0.95 eV"}}}, "known_limit": "Our DFT code often warns that a k-mesh, which is shifted off Γ, lacks the crystal's symmetry. For 107 bulk crystals with that warning, the HSE06 gaps were within 0.1 eV of VASP's. Its effect on the slabs is untested.", "warnings": ["InGaAs₂ is a small ordered cell, which stands for a crystal whose mixed atoms are usually disordered. Its gap and band edges may differ from a random one's by a few tenths of an eV.", "Nothing tests how far the two crystals would react in time, or whether this interface could be grown. Other faces, endings or oxygen contents can give very different values."], "substrate": {"formula": "InGaAs2", "space_group": "P-4m2", "lattice_lengths_A": [4.129, 4.129, 5.929], "face": "(112)", "cells_in_the_ending": 1, "outer_planes_before_relaxing": "InGaAs₂, InGaAs₂ at 2.2 Å", "on_the_relaxed_bare_face": "each element's outermost atom lies at a depth of 0.0 Å for As, 0.7 Å for In and 0.8 Å for Ga", "hse06_gap_eV": 0.56, "r2scan_rvv10_gap_without_spin_orbit_coupling_eV": 0.33, "spin_orbit_coupling_included": true, "bare_ionisation_energy_eV": 5.05, "bare_electron_affinity_eV": 4.49}, "film": {"formula": "MoS2", "space_group": "R3m", "lattice_lengths_A": [3.178, 3.178, 18.608], "face": "(0001)", "cells_in_the_ending": 1, "outer_planes_before_relaxing": "S, Mo at 1.6 Å", "on_the_relaxed_bare_face": "each element's outermost atom lies at a depth of 0.0 Å for S and 1.6 Å for Mo", "note": "The lattice lengths are the unstrained crystal's, and the bare levels the strained film's.", "hse06_gap_eV": 1.41, "r2scan_rvv10_gap_without_spin_orbit_coupling_eV": 1.02, "spin_orbit_coupling_included": true, "bare_ionisation_energy_eV": 5.75, "bare_electron_affinity_eV": 4.34}, "fit": "11 cells of MoS₂(0001) on 2 of InGaAs₂(112), with [41-50] along [11-1], in 97.2 Å² and 220 atoms; the film is strained by +3.6% and −2.5% in the plane and +0.2% along its normal", "values": {"valence_offset_eV": -0.57, "conduction_offset_eV": 0.28, "work_of_separation_J_per_m2": 0.25, "shortest_distance_across_A": 3.3, "interface_dipole_eV": 0.14, "alignment": "straddling (type I), with the lower conduction edge in InGaAs₂ and the higher valence edge in InGaAs₂"}, "standard_errors": {}, "definitions": {"valence_offset_eV": "The film's valence edge less the substrate's.", "conduction_offset_eV": "The film's conduction edge less the substrate's.", "work_of_separation_J_per_m2": "The energy to part the interface into two relaxed slabs, with the film still strained.", "shortest_distance_across_A": "The shortest distance between an atom of the substrate and one of the film.", "interface_dipole_eV": "How far joining raises the film's levels against the substrate's, from where a common vacuum level puts them."}, "search": ["the learned potential PET-MAD, with D3's dispersion, relaxed 32 placings, and has a work of separation of 0.26 J/m² for this one", "InGaAs₂ ends, before relaxing and in one cell of its face, in InGaAs₂, InGaAs₂ at 2.2 Å", "MoS₂ ends, before relaxing and in one cell of its face, in S, Mo at 1.6 Å", "InGaAs₂'s indices are on its ordered cell's axes, and its (112) is the (110) face of its parent zincblende"], "other_endings": [], "bonding": "shortest distance across 3.30 Å (S–As, the film's atom first); contacts within 1.17 times their covalent radii and 0.7 Å of both atoms' shortest: none", "structure": {"cell_A": [[0.0, 8.321, 0.0], [-11.678, 0.0, 0.0], [0.0, 0.0, 60.48]], "symbols": "As In Ga As As In Ga As As In Ga As As In Ga As As In Ga As As In Ga As As In Ga As As In Ga As As In Ga As As In Ga As As In Ga As As In Ga As As In Ga As As In Ga As As In Ga As As In Ga As As In Ga As As In Ga As As In Ga As As In Ga As As In Ga As As In Ga As S Mo S S Mo S S Mo S S Mo S S Mo S S Mo S S Mo S S Mo S S Mo S S Mo S S Mo S S Mo S S Mo S S Mo S S Mo S S Mo S S Mo S S Mo S S Mo S S Mo S S Mo S S Mo S S Mo S S Mo S S Mo S S Mo S S Mo S S Mo S S Mo S S Mo S S Mo S S Mo S S Mo S S Mo S S Mo S S Mo S S Mo S S Mo S S Mo S S Mo S S Mo S S Mo S S Mo S S Mo S", "substrate_atoms": 88, "positions_from_the_learned_potential_A": [[-1.53, 1.68, 7.23], [-6.25, 3.92, 7.97], [-0.42, 8.0, 8.03], [-1.76, 6.08, 7.39], [-4.37, 7.96, 9.57], [-2.9, 1.8, 9.5], [-2.91, 5.97, 9.58], [-4.36, 3.97, 9.74], [-1.47, 5.92, 11.62], [-5.86, 8.09, 11.74], [-5.86, 3.9, 11.73], [-1.51, 1.92, 11.76], [-4.38, 3.85, 13.71], [-2.92, 6.02, 13.79], [-2.92, 1.86, 13.79], [-4.38, 8.18, 13.87], [-1.46, 1.8, 15.79], [-0.0, 3.97, 15.87], [-5.84, 8.13, 15.87], [-1.46, 6.13, 15.95], [-4.38, 8.08, 17.87], [-2.92, 1.92, 17.95], [-2.92, 6.08, 17.95], [-4.38, 4.09, 18.03], [-1.46, 6.03, 19.95], [-5.84, 8.19, 20.03], [-0.0, 4.03, 20.03], [-1.46, 2.04, 20.11], [-4.38, 3.98, 22.03], [-2.92, 6.15, 22.11], [-2.92, 1.98, 22.11], [-4.38, 8.31, 22.19], [-1.52, 1.91, 24.14], [-5.85, 4.07, 24.18], [-5.84, 8.26, 24.18], [-1.47, 6.24, 24.28], [-4.37, 8.19, 26.2], [-2.89, 2.04, 26.41], [-2.9, 6.2, 26.33], [-4.37, 4.2, 26.35], [-1.73, 6.09, 28.5], [-6.25, 8.19, 27.99], [-6.25, 4.12, 27.89], [-1.49, 2.21, 28.66], [-7.37, 1.68, 7.23], [-0.41, 3.92, 7.97], [-6.26, 8.0, 8.03], [-7.6, 6.08, 7.39], [-10.21, 7.96, 9.57], [-8.74, 1.8, 9.5], [-8.75, 5.97, 9.58], [-10.2, 3.97, 9.74], [-7.31, 5.92, 11.62], [-0.02, 8.09, 11.74], [-0.02, 3.9, 11.73], [-7.34, 1.92, 11.76], [-10.22, 3.85, 13.71], [-8.76, 6.02, 13.79], [-8.76, 1.86, 13.79], [-10.22, 8.18, 13.87], [-7.3, 1.8, 15.79], [-5.84, 3.97, 15.87], [-0.0, 8.13, 15.87], [-7.3, 6.13, 15.95], [-10.22, 8.08, 17.87], [-8.76, 1.92, 17.95], [-8.76, 6.08, 17.95], [-10.22, 4.09, 18.03], [-7.3, 6.03, 19.95], [-0.0, 8.19, 20.03], [-5.84, 4.03, 20.03], [-7.3, 2.04, 20.11], [-10.22, 3.98, 22.03], [-8.76, 6.15, 22.11], [-8.76, 1.98, 22.11], [-10.22, 8.31, 22.19], [-7.33, 1.92, 24.13], [-0.03, 4.06, 24.16], [-0.02, 8.25, 24.18], [-7.29, 6.26, 24.26], [-10.21, 8.18, 26.18], [-8.73, 2.01, 26.37], [-8.73, 6.19, 26.29], [-10.18, 4.19, 26.29], [-7.63, 6.04, 28.5], [-0.38, 8.26, 28.0], [-0.36, 4.19, 27.84], [-7.4, 2.11, 28.64], [-10.18, 5.28, 53.25], [-10.53, 7.06, 51.7], [-10.18, 5.28, 50.16], [-8.4, 4.83, 47.12], [-8.75, 6.61, 45.57], [-8.4, 4.83, 44.02], [-8.75, 6.6, 40.91], [-10.16, 5.35, 39.36], [-8.75, 6.59, 37.81], [-10.16, 5.4, 34.77], [-10.49, 7.17, 33.21], [-10.14, 5.39, 31.66], [-0.62, 7.55, 53.25], [-0.97, 1.0, 51.7], [-0.62, 7.55, 50.16], [-10.52, 7.1, 47.12], [-10.87, 0.56, 45.57], [-10.52, 7.1, 44.02], [-10.87, 0.54, 40.91], [-0.61, 7.62, 39.36], [-10.87, 0.54, 37.81], [-0.59, 7.66, 34.76], [-0.94, 1.12, 33.22], [-0.59, 7.66, 31.66], [-11.24, 2.25, 53.25], [-11.59, 4.03, 51.7], [-11.24, 2.25, 50.16], [-9.46, 1.8, 47.12], [-9.81, 3.58, 45.57], [-9.46, 1.8, 44.02], [-9.81, 3.57, 40.91], [-11.22, 2.32, 39.36], [-9.81, 3.57, 37.81], [-11.21, 2.37, 34.77], [-11.56, 4.15, 33.22], [-11.2, 2.37, 31.67], [-3.81, 6.79, 53.25], [-4.16, 0.25, 51.7], [-3.81, 6.79, 50.16], [-2.03, 6.34, 47.12], [-2.38, 8.12, 45.57], [-2.03, 6.34, 44.02], [-2.38, 8.11, 40.91], [-3.79, 6.86, 39.36], [-2.38, 8.11, 37.81], [-3.77, 6.9, 34.78], [-4.13, 0.35, 33.24], [-3.78, 6.91, 31.67], [-2.74, 1.49, 53.25], [-3.09, 3.27, 51.7], [-2.75, 1.49, 50.16], [-0.96, 1.05, 47.12], [-1.31, 2.83, 45.57], [-0.97, 1.05, 44.02], [-1.32, 2.81, 40.91], [-2.73, 1.57, 39.36], [-1.32, 2.81, 37.81], [-2.71, 1.61, 34.78], [-3.07, 3.38, 33.22], [-2.73, 1.59, 31.69], [-1.68, 4.52, 53.25], [-2.03, 6.3, 51.7], [-1.68, 4.52, 50.16], [-11.58, 4.07, 47.12], [-0.25, 5.85, 45.57], [-11.58, 4.07, 44.02], [-0.26, 5.84, 40.91], [-1.67, 4.59, 39.36], [-0.26, 5.84, 37.81], [-1.65, 4.64, 34.77], [-2.0, 6.41, 33.21], [-1.66, 4.62, 31.67], [-6.99, 6.03, 53.25], [-7.34, 7.81, 51.7], [-6.99, 6.03, 50.16], [-5.21, 5.59, 47.12], [-5.56, 7.37, 45.57], [-5.21, 5.59, 44.02], [-5.56, 7.35, 40.91], [-6.98, 6.11, 39.36], [-5.57, 7.35, 37.81], [-6.96, 6.16, 34.79], [-7.31, 7.93, 33.23], [-6.95, 6.15, 31.7], [-5.93, 0.74, 53.25], [-6.28, 2.52, 51.7], [-5.93, 0.74, 50.16], [-4.15, 0.29, 47.12], [-4.5, 2.07, 45.57], [-4.15, 0.29, 44.02], [-4.5, 2.06, 40.91], [-5.91, 0.81, 39.36], [-4.5, 2.06, 37.81], [-5.9, 0.86, 34.78], [-6.25, 2.63, 33.22], [-5.9, 0.84, 31.68], [-4.87, 3.76, 53.25], [-5.22, 5.54, 51.7], [-4.87, 3.76, 50.16], [-3.09, 3.32, 47.12], [-3.44, 5.1, 45.57], [-3.09, 3.32, 44.02], [-3.44, 5.08, 40.91], [-4.85, 3.84, 39.36], [-3.44, 5.08, 37.81], [-4.84, 3.88, 34.78], [-5.18, 5.66, 33.23], [-4.84, 3.88, 31.67], [-9.11, 8.3, 53.25], [-9.46, 1.76, 51.7], [-9.12, 8.3, 50.16], [-7.33, 7.86, 47.12], [-7.68, 1.32, 45.57], [-7.34, 7.86, 44.02], [-7.69, 1.3, 40.91], [-9.1, 0.05, 39.36], [-7.69, 1.3, 37.81], [-9.09, 0.1, 34.77], [-9.43, 1.88, 33.22], [-9.08, 0.1, 31.66], [-8.05, 3.01, 53.25], [-8.4, 4.79, 51.7], [-8.05, 3.01, 50.16], [-6.27, 2.56, 47.12], [-6.62, 4.34, 45.57], [-6.27, 2.56, 44.02], [-6.63, 4.33, 40.91], [-8.04, 3.08, 39.36], [-6.63, 4.32, 37.81], [-8.02, 3.12, 34.78], [-8.38, 4.91, 33.24], [-8.03, 3.14, 31.69]], "relaxed_positions_A": [[-1.53, 1.68, 7.23], [-6.25, 3.92, 7.97], [-0.42, 8.0, 8.03], [-1.76, 6.08, 7.39], [-4.37, 7.96, 9.57], [-2.9, 1.8, 9.5], [-2.91, 5.97, 9.58], [-4.36, 3.97, 9.74], [-1.47, 5.92, 11.62], [-5.86, 8.09, 11.74], [-5.86, 3.9, 11.73], [-1.51, 1.92, 11.76], [-4.38, 3.85, 13.71], [-2.92, 6.02, 13.79], [-2.92, 1.86, 13.79], [-4.38, 8.18, 13.87], [-1.46, 1.8, 15.79], [0.0, 3.97, 15.87], [-5.84, 8.13, 15.87], [-1.46, 6.13, 15.95], [-4.38, 8.08, 17.87], [-2.92, 1.92, 17.95], [-2.92, 6.08, 17.95], [-4.38, 4.09, 18.03], [-1.46, 6.03, 19.95], [-5.84, 8.19, 20.03], [0.0, 4.03, 20.03], [-1.46, 2.04, 20.11], [-4.38, 3.98, 22.03], [-2.92, 6.15, 22.11], [-2.92, 1.98, 22.11], [-4.38, 8.31, 22.19], [-1.51, 1.91, 24.15], [-5.85, 4.06, 24.17], [-5.84, 8.26, 24.18], [-1.46, 6.25, 24.28], [-4.37, 8.18, 26.19], [-2.9, 2.02, 26.41], [-2.9, 6.2, 26.31], [-4.36, 4.2, 26.34], [-1.74, 6.08, 28.5], [-6.25, 8.19, 27.99], [-6.26, 4.13, 27.85], [-1.49, 2.21, 28.64], [-7.37, 1.68, 7.23], [-0.41, 3.92, 7.97], [-6.26, 8.0, 8.03], [-7.6, 6.08, 7.39], [-10.21, 7.96, 9.57], [-8.74, 1.8, 9.5], [-8.75, 5.97, 9.58], [-10.2, 3.97, 9.74], [-7.31, 5.92, 11.62], [-0.02, 8.09, 11.74], [-0.02, 3.9, 11.73], [-7.34, 1.92, 11.76], [-10.22, 3.85, 13.71], [-8.76, 6.02, 13.79], [-8.76, 1.86, 13.79], [-10.22, 8.18, 13.87], [-7.3, 1.8, 15.79], [-5.84, 3.97, 15.87], [0.0, 8.13, 15.87], [-7.3, 6.13, 15.95], [-10.22, 8.08, 17.87], [-8.76, 1.92, 17.95], [-8.76, 6.08, 17.95], [-10.22, 4.09, 18.03], [-7.3, 6.03, 19.95], [0.0, 8.19, 20.03], [-5.84, 4.03, 20.03], [-7.3, 2.04, 20.11], [-10.22, 3.98, 22.03], [-8.76, 6.15, 22.11], [-8.76, 1.98, 22.11], [-10.22, 8.31, 22.19], [-7.34, 1.91, 24.14], [-0.03, 4.06, 24.16], [-0.01, 8.26, 24.17], [-7.28, 6.26, 24.26], [-10.22, 8.17, 26.18], [-8.74, 2.01, 26.37], [-8.73, 6.2, 26.28], [-10.18, 4.2, 26.29], [-7.63, 6.03, 28.48], [-0.4, 8.25, 28.0], [-0.37, 4.19, 27.82], [-7.38, 2.12, 28.63], [-10.19, 5.25, 53.31], [-10.54, 7.03, 51.76], [-10.19, 5.25, 50.21], [-8.41, 4.81, 47.18], [-8.76, 6.59, 45.63], [-8.41, 4.8, 44.08], [-8.76, 6.57, 40.96], [-10.17, 5.33, 39.41], [-8.76, 6.57, 37.86], [-10.15, 5.4, 34.78], [-10.49, 7.18, 33.23], [-10.14, 5.39, 31.68], [-0.64, 7.52, 53.31], [-0.99, 0.98, 51.76], [-0.64, 7.52, 50.21], [-10.53, 7.08, 47.18], [-10.88, 0.53, 45.63], [-10.53, 7.07, 44.08], [-10.89, 0.52, 40.96], [-0.62, 7.59, 39.41], [-10.89, 0.52, 37.86], [-0.59, 7.66, 34.77], [-0.94, 1.12, 33.23], [-0.59, 7.67, 31.67], [-11.25, 2.23, 53.31], [-11.6, 4.01, 51.76], [-11.25, 2.23, 50.21], [-9.47, 1.78, 47.18], [-9.82, 3.56, 45.63], [-9.47, 1.78, 44.08], [-9.82, 3.54, 40.96], [-11.24, 2.3, 39.41], [-9.83, 3.54, 37.86], [-11.21, 2.37, 34.78], [-11.55, 4.15, 33.23], [-11.2, 2.37, 31.68], [-3.82, 6.76, 53.31], [-4.17, 0.22, 51.76], [-3.82, 6.77, 50.21], [-2.04, 6.32, 47.18], [-2.39, 8.1, 45.63], [-2.04, 6.32, 44.08], [-2.39, 8.08, 40.96], [-3.81, 6.84, 39.41], [-2.4, 8.08, 37.86], [-3.76, 6.9, 34.79], [-4.12, 0.36, 33.25], [-3.78, 6.91, 31.68], [-2.76, 1.47, 53.31], [-3.11, 3.25, 51.76], [-2.76, 1.47, 50.21], [-0.98, 1.02, 47.18], [-1.33, 2.8, 45.63], [-0.98, 1.02, 44.08], [-1.33, 2.79, 40.96], [-2.74, 1.54, 39.41], [-1.33, 2.79, 37.86], [-2.71, 1.61, 34.79], [-3.06, 3.39, 33.23], [-2.73, 1.6, 31.7], [-1.7, 4.5, 53.31], [-2.05, 6.28, 51.76], [-1.7, 4.5, 50.21], [-11.59, 4.05, 47.18], [-0.27, 5.83, 45.63], [-11.6, 4.05, 44.08], [-0.27, 5.81, 40.96], [-1.68, 4.57, 39.41], [-0.27, 5.81, 37.86], [-1.65, 4.63, 34.77], [-2.0, 6.41, 33.22], [-1.65, 4.63, 31.68], [-7.0, 6.01, 53.31], [-7.36, 7.79, 51.76], [-7.01, 6.01, 50.21], [-5.22, 5.56, 47.18], [-5.57, 7.34, 45.63], [-5.23, 5.56, 44.08], [-5.58, 7.33, 40.96], [-6.99, 6.08, 39.41], [-5.58, 7.33, 37.86], [-6.96, 6.15, 34.8], [-7.31, 7.93, 33.24], [-6.95, 6.15, 31.71], [-5.94, 0.71, 53.31], [-6.29, 2.49, 51.76], [-5.94, 0.71, 50.21], [-4.16, 0.27, 47.18], [-4.51, 2.05, 45.63], [-4.16, 0.27, 44.08], [-4.52, 2.03, 40.96], [-5.93, 0.79, 39.41], [-4.52, 2.03, 37.86], [-5.9, 0.86, 34.79], [-6.25, 2.64, 33.23], [-5.89, 0.85, 31.69], [-4.88, 3.74, 53.31], [-5.23, 5.52, 51.76], [-4.88, 3.74, 50.21], [-3.1, 3.29, 47.18], [-3.45, 5.07, 45.63], [-3.1, 3.29, 44.08], [-3.46, 5.06, 40.96], [-4.87, 3.81, 39.41], [-3.46, 5.06, 37.86], [-4.84, 3.87, 34.78], [-5.18, 5.66, 33.25], [-4.84, 3.88, 31.68], [-9.13, 8.28, 53.31], [-9.48, 1.74, 51.76], [-9.13, 8.28, 50.21], [-7.35, 7.83, 47.18], [-7.7, 1.29, 45.63], [-7.35, 7.83, 44.08], [-7.7, 1.28, 40.96], [-9.11, 0.03, 39.41], [-7.7, 1.27, 37.86], [-9.09, 0.1, 34.78], [-9.43, 1.88, 33.24], [-9.08, 0.1, 31.68], [-8.07, 2.98, 53.31], [-8.42, 4.76, 51.76], [-8.07, 2.98, 50.21], [-6.29, 2.54, 47.18], [-6.64, 4.32, 45.63], [-6.29, 2.54, 44.08], [-6.64, 4.3, 40.96], [-8.05, 3.06, 39.41], [-6.64, 4.3, 37.86], [-8.02, 3.12, 34.79], [-8.37, 4.91, 33.25], [-8.03, 3.14, 31.7]], "largest_force_eV_per_A": 0.035}, "run_times": ["structure search with the learned potential PET-MAD and D3 (220 atoms): 205 s on 16 vCPUs (Intel Xeon).", "r²SCAN+rVV10 potentials and edges of a bulk crystal in our DFT code, 2 runs (3 to 4 atoms): 6 to 9 s each on 16 vCPUs (AMD EPYC).", "HSE06 band edges of a bulk crystal in our DFT code, 2 runs (3 to 4 atoms): 7 to 17 s each on 16 vCPUs (AMD EPYC).", "r²SCAN+rVV10 relaxation of a slab in our DFT code, 3 runs (88 to 220 atoms): 58 to 490 s each on 16 vCPUs (AMD EPYC).", "r²SCAN+rVV10 single point of a slab in our DFT code (220 atoms): 258 s on 60 vCPUs (Intel Xeon).", "r²SCAN+rVV10 single point of a slab in our DFT code, 2 runs (88 to 132 atoms): 100 to 132 s each on 16 vCPUs (AMD EPYC, Intel Xeon)."]}